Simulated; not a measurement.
{"series": "Adsorption of oxidants on TiN(111), with a full layer of O in the places of the next N", "what_changes": "the oxidant", "about": "These values are gathered from the members' own records, and the series may have further members that aren't given here. A pair of members is compared in the methods that have both. The methods disagree on it if two put it in opposite orders, each by more than any stated margin, and it's otherwise too close to tell if one is within that margin. Signs are counted likewise. A percentage is null where the mean size is within the margin. Agreement between methods doesn't show that they're right.", "quantities": [{"quantity": "adsorption energy, in eV", "methods_and_checks": ["Plane-wave PAW DFT, with one adsorbate in a periodic slab's cell. A learned potential proposed the poses, r²SCAN+rVV10 relaxed the best, and the other functionals took its lowest structure, which they relaxed again on metals and left as it was elsewhere, so another form may be lower in them. Each value is for the lowest structure found in which the adsorbate stays whole, counted from the clean slab and the free adsorbate, and is negative for binding. A member that reacted in every start, or in effect in its lowest structure, is missing. Reactions weren't searched for and no barrier was calculated, so a member with no remark on a lower product may be only metastable too. Members can also differ in their cell, as each one's coverage shows, and unlike surfaces in their slab's thickness and in how fully they're ended."], "members": [{"member": "H2O", "note": "1.1 per nm²; O bonded to the surface's Ti at 2.30 Å; its class is unchecked against measurements; its own record has a doubt", "r²SCAN+rVV10": -0.28, "rev-vdW-DF2": -0.18, "vdW-DF2": -0.65, "RPBE": 0.08}, {"member": "H2O2", "note": "1.1 per nm²; O bonded to the surface's Ti at 2.30 Å, hydrogen-bonded; the search also met a lower product of a reaction, at -4.81 eV in r²SCAN+rVV10; its class is unchecked against measurements", "r²SCAN+rVV10": -0.39, "rev-vdW-DF2": -0.28, "RPBE": -0.04}, {"member": "O2", "note": "1.1 per nm²; O bonded to the surface's Ti at 1.79 Å, with 3 Ti–N bonds of the slab opened; the search also met a lower product of a reaction, at -4.49 eV in r²SCAN+rVV10; its class is unchecked against measurements", "r²SCAN+rVV10": -2.19, "rev-vdW-DF2": -2.08, "vdW-DF2": -3.04, "RPBE": -2.0}, {"member": "O3", "note": "1.1 per nm²; O bonded to the surface's Ti at 1.88 Å, with 3 Ti–N bonds of the slab opened; the search also met a lower product of a reaction, at -6.03 eV in r²SCAN+rVV10; its class is unchecked against measurements", "r²SCAN+rVV10": -3.59, "rev-vdW-DF2": -3.05, "vdW-DF2": -4.04}, {"member": "N2O", "note": "1.1 per nm²; no bond to the surface; the search also met a lower product of a reaction, at -3.12 eV in r²SCAN+rVV10; its class is unchecked against measurements", "r²SCAN+rVV10": -0.21, "rev-vdW-DF2": -0.16, "vdW-DF2": -0.19}, {"member": "CO2", "note": "1.1 per nm²; no bond to the surface; its class is unchecked against measurements", "r²SCAN+rVV10": -0.21, "rev-vdW-DF2": -0.16, "vdW-DF2": -0.21}], "agreement": {"margin": 0.05, "all methods": {"on_each_member's_sign": {"agree": 4, "disagree": 1, "too_close_to_tell": 1}, "on_each_pair's_order": {"agree": 12, "disagree": 0, "too_close_to_tell": 3}}, "rev-vdW-DF2 against r²SCAN+rVV10": {"on_each_member's_sign": {"agree": 6, "disagree": 0}, "on_each_pair's_order": {"agree": 12, "disagree": 0, "too_close_to_tell": 3}, "mean_difference": 0.16, "mean_absolute_difference_as_percent_of_the_mean_size": 14.0, "mean_absolute_difference_in_changes_between_members_as_percent_of_their_mean_size": 11.5}, "vdW-DF2 against r²SCAN+rVV10": {"on_each_member's_sign": {"agree": 5, "disagree": 0}, "on_each_pair's_order": {"agree": 9, "disagree": 0, "too_close_to_tell": 1}, "mean_difference": -0.33, "mean_absolute_difference_as_percent_of_the_mean_size": 26.1, "mean_absolute_difference_in_changes_between_members_as_percent_of_their_mean_size": 25.1}, "RPBE against r²SCAN+rVV10": {"on_each_member's_sign": {"agree": 1, "disagree": 1, "too_close_to_tell": 1}, "on_each_pair's_order": {"agree": 3, "disagree": 0}, "mean_difference": 0.3, "mean_absolute_difference_as_percent_of_the_mean_size": 31.5, "mean_absolute_difference_in_changes_between_members_as_percent_of_their_mean_size": 8.9}}}]}